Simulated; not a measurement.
{"formula": "La3Tl2Sn5", "space_group": "Cmmm", "property": "orbital make-up of the electronic states", "method": {"name": "r²SCAN, with Löwdin's projections of the states", "program": "our DFT code", "known_error": "In our tests on 61 crystals, our DFT code and VASP agreed within 0.05 eV on a centre and 1 point on a share nine times in ten, but another choice of orbitals often changes a share by 10 to 60% of itself, and typically moves a centre by 0.1 eV, or by 0.3 for an early metal's d and 0.7 for a metal's p."}, "notes": ["Our DFT code projects the states on free atoms' orbitals, made orthogonal by Löwdin's method, and our own script averages over energy, so counts and shares are approximate.", "A shell's centre is the mean energy of the middle 80% of its filled states, over all its element's atoms, and its marks are the means around their 10% and 90% points. Its count includes its share of the bonds, so a formally empty shell has one too.", "Energies are from the Fermi level, and states are counted down to −12 eV, or −17 for La 5d, Tl 6s, Tl 6p, Sn 5s and Sn 5p. A shell may have gaps between its marks, so its centre is a mean and needn't be a level. Weight in a distant band can pull a mark far out, and the centre too.", "Densities of states are of both spins, and are converged to about 5%, except beside narrow peaks and in dips. Those at the Fermi level are averaged over about 0.1 eV, so beside a steep edge they take in its tail.", "The rest of the states lies in shells that aren't named, such as most elements' outer s, or in no orbital, as between the atoms. Most metals' empty p shells aren't projected on, so their neighbours' counts and shares take in part of that weight.", "The d shell of La is wide enough to take in part of the neighbours' states, so its weight in the filled states and at the Fermi level can be too high.", "The f shell of La is empty in the free atom, so its count is mixed in from other states, and its weight in the filled states and at the Fermi level depends much on the projection.", "These states are calculated without spin–orbit coupling, which would split Sn 5p and Tl 6p."], "values": {"filled_shells": {"La 5d": {"electrons_per_atom": 2.3, "centre_eV": -2.24, "lower_mark_eV": -6.9, "upper_mark_eV": -0.4}, "La 4f": {"electrons_per_atom": 0.2, "centre_eV": -1.2, "lower_mark_eV": -4.6, "upper_mark_eV": -0.1}, "Tl 6s": {"electrons_per_atom": 1.5, "centre_eV": -6.26, "lower_mark_eV": -8.5, "upper_mark_eV": -2.7}, "Tl 6p": {"electrons_per_atom": 1.7, "centre_eV": -2.76, "lower_mark_eV": -7.8, "upper_mark_eV": -0.4}, "Sn 5s": {"electrons_per_atom": 1.4, "centre_eV": -6.94, "lower_mark_eV": -8.8, "upper_mark_eV": -3.7}, "Sn 5p": {"electrons_per_atom": 2.5, "centre_eV": -2.11, "lower_mark_eV": -5.9, "upper_mark_eV": -0.6}}, "states_at_the_fermi_level_per_eV_per_atom": 0.56, "mean_states_per_eV_per_atom_in_ranges_from_the_fermi_level": {"−1.5 to 0 eV": 0.63, "−0.3 to 0 eV": 0.58, "0 to 0.3 eV": 0.46, "0 to 1.5 eV": 0.57}, "shares_at_the_fermi_level_percent": {"Sn 5p": 40, "La 5d": 28, "Tl 6p": 13, "La 4f": 7, "Sn 5s": 5, "Tl 6s": 3, "the rest": 3}, "states_at_the_fermi_level_per_eV_per_atom_of_its_element": {"La 5d": 0.53, "La 4f": 0.14, "Tl 6s": 0.071, "Tl 6p": 0.38, "Sn 5s": 0.061, "Sn 5p": 0.45}}, "structure": {"cell": {"a": 4.576, "b": 26.421, "c": 4.825}, "sites": [["La", "2a", 0, 0, 0], ["La", "4i", 0, 0.1848, 0], ["Tl", "4j", 0, 0.0966, 0.5], ["Sn", "2c", 0.5, 0, 0.5], ["Sn", "4i", 0, 0.4079, 0], ["Sn", "4j", 0, 0.2873, 0.5]], "relaxed_in": "r²SCAN", "starting_structure": "a guess, made by putting other elements into another crystal's structure, and relaxing or resizing it with learned potentials"}, "ground_state": {"method": "r²SCAN", "program": "our DFT code", "energy_above_hull_meV_per_atom": 14, "magnetic_order": "none"}, "notes_on_the_results": {"notes": ["Within 1.5 eV of the Fermi level the density of states, per eV and atom and averaged over about 0.1 eV, is highest (1.04) at −1.45 eV. It stays above half of that from −2.43 to −0.88 eV, which reaches beyond those 1.5 eV. Within 1.5 eV of the Fermi level it is lowest (0.39) at +0.25 eV."]}, "run_times": {"this_property": ["Our DFT code, r²SCAN single point with density of states (10 atoms, 8×8×8 k-mesh, 3,150-point k-mesh for the density of states): 81 s on 16 vCPUs (Intel Xeon)."]}}